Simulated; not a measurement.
{"material": "Fm-3m Pt(100) on I23 Bi₁₂SiO₂₀(110)", "family": "metals on semiconductors and insulators", "design": {"substrate": "Bi12SiO20", "film": "Pt", "fit": 1}, "method": "One abrupt interface between two stoichiometric slabs in vacuum, at 0 K, with the film strained to the substrate. Indices are on the axes of each space group's standard setting. Each crystal was relaxed beforehand in r²SCAN+rVV10 in VASP. The learned potential PET-MAD ranked its faces and endings, and with D3 chose the arrangement, and but for magnetic metals and some other magnets set the film's thinning and inner displacements and each slab's far face, which DFT holds as they are. r²SCAN+rVV10 in our DFT code (PAW, 480 eV, dipole correction) relaxed up to 6 Å on each side of the interface, and the same atoms of each slab alone, for up to three pairs of endings. The values are those of the pair with the highest work of separation less the cost of its two cuts, which is the potential's less what the bare slabs gain in DFT. Band edges are those of the unstrained bulk crystals in HSE06, plus any spin–orbit shift, lined up by the atoms' potentials in each slab's middle, and followed to the interface along any field there. The spin–orbit shifts of Bi₁₂SiO₂₀ are HSE06's own, on that build. They're how far the whole zone's edges move, against the mean potential, when the coupling is turned on.", "check_against_measurements": {"summary": "The barriers were compared with published measurements on 249 pairs, whatever face was measured and with a pair's two barriers related by its measured gap, and were 0.45 eV off for electrons and 0.53 for holes (root mean square), with the largest misses on wide gaps. Their differences between two substrates under one metal beat predicting none, though for electrons only narrowly without the gaps of over 5 eV, but those between two metals on one substrate didn't: they were 0.44 eV off against 0.38, though 70% of those measured at 0.2 eV or more had the right sign. The works were compared with those of 62 pairs, mostly from liquid drops on ceramics or glass and then raised by 28% (the median by which the solid metals' calculated surface energies exceed their liquids' measured surface tensions), and were 0.76 J/m² too high on average, most of all on nitrides, SiC and diamond, and their differences were worse than predicting none (1.04 against 0.54 J/m²). The dipole is unchecked. Where two metals' barriers were calculated to differ by 0.65 eV or more, the measured difference was typically a third of that, so a ranking of metals is the calculation's, and may not hold in real contacts. The 25 electron barriers that were calculated at 0.6 eV or less, with 1.5 eV or more for holes, were 0.5 eV too low on average. About a fifth of the library was added after this comparison: most of its magnets, ordered alloys and semimetals, every crystal of over 24 atoms, and those with Pr, Nd or a noble gas. Eleven electron barriers with those metals, seven of them Cr's, were then 0.77 eV off, or 0.43 without Cr on BN, which was 2.2 eV too low. Three more were stopped unfinished.", "properties": {"electron barrier": {"bar": "missed, with an error in a change of substrate of 0.63 eV, against a bar of 0.40 and 1.31 for predicting no change", "least_change_taken_as_resolved": "0.65 eV"}, "hole barrier": {"bar": "missed, with an error in a change of substrate of 0.80 eV, against a bar of 0.40 and 1.71 for predicting no change", "least_change_taken_as_resolved": "0.8 eV"}}, "failed": {"a barrier's change between two metals on one substrate": "an error of 0.44 eV, against a bar of 0.40 and 0.38 for predicting no change", "work of separation": "an error in a change of 1.04 J/m², against a bar of 0.45 and 0.54 for predicting no change"}}, "known_limit": "Against measurements of liquid metals on crystals with a gap, this method's works of separation did worse than predicting no change. They are those of ideal, clean faces, and can be many times the measured ones, above all on diamond, SiC and nitrides.", "warnings": ["Only those faces of Bi₁₂SiO₂₀ that have small cells were tried, so it may have one of lower energy.", "Nothing tests how far the two crystals would react in time, or whether this interface could be grown. Other faces, endings or oxygen contents can give very different values."], "caution": "Some of these results are doubtful; see the notes after them.", "substrate": {"formula": "Bi12SiO20", "space_group": "I23", "lattice_lengths_A": [10.07, 10.07, 10.07], "face": "(110)", "cells_in_the_ending": 1, "outer_planes_before_relaxing": "Bi, O₄ at 0.9 Å, Bi₂ at 1.3 Å, O₂ at 1.9 Å (the cut goes through a plane of Bi₂, and leaves it partly filled, with Bi)", "on_the_relaxed_bare_face": "each element's outermost atom lies at a depth of 0.0 Å for Bi, 0.3 Å for O and 3.3 Å for Si", "hse06_gap_eV": 3.2, "r2scan_rvv10_gap_without_spin_orbit_coupling_eV": 2.82, "spin_orbit_coupling_included": true, "bare_ionisation_energy_eV": 6.2, "bare_electron_affinity_eV": 3.0}, "film": {"formula": "Pt", "space_group": "Fm-3m", "lattice_lengths_A": [3.935, 3.935, 3.935], "face": "(100)", "cells_in_the_ending": 1, "outer_planes_before_relaxing": "Pt, Pt at 2.0 Å", "note": "The lattice lengths are the unstrained crystal's, and the bare levels the strained film's.", "bare_work_function_eV": 5.8}, "fit": "9 cells of Pt(100) on 1 of Bi₁₂SiO₂₀(110), with [011] along [1-1-1], in 71.7 Å² and 153 atoms; the film is strained by +4.5% and −1.5% in the plane and −2.6% along its normal", "values": {"electron_barrier_eV": 1.42, "hole_barrier_eV": 1.78, "work_of_separation_J_per_m2": 1.48, "shortest_distance_across_A": 2.05, "interface_dipole_eV": 1.38}, "standard_errors": {}, "definitions": {"electron_barrier_eV": "The substrate's conduction edge less the Fermi level.", "hole_barrier_eV": "The Fermi level less the substrate's valence edge.", "work_of_separation_J_per_m2": "The energy to part the interface into two relaxed slabs, with the film still strained.", "shortest_distance_across_A": "The shortest distance between an atom of the substrate and one of the film.", "interface_dipole_eV": "How far joining raises the film's levels against the substrate's, from where a common vacuum level puts them."}, "search": ["the learned potential PET-MAD, with D3's dispersion, relaxed 32 placings, and has a work of separation of 1.39 J/m² for this one", "Bi₁₂SiO₂₀ ends, before relaxing and in one cell of its face, in Bi, O₄ at 0.9 Å, Bi₂ at 1.3 Å, O₂ at 1.9 Å (the cut goes through a plane of Bi₂, and leaves it partly filled, with Bi)"], "other_endings": [], "bonding": "shortest distance across 2.05 Å (Pt–O, the film's atom first); contacts within 1.17 times their covalent radii and 0.7 Å of both atoms' shortest: Pt–O 5.6 per nm² at 2.05–2.10 Å, Pt–Bi 8.4 per nm² at 2.61–2.96 Å", "structure": {"cell_A": [[8.721, 0.0, 0.0], [-2.907, 8.222, 0.0], [0.0, 0.0, 46.08]], "symbols": "Bi O O O O Bi Bi O O O Bi Bi Bi O Si O O O O O Bi Bi Bi O O O Bi Bi O O O O Bi Bi O O O O Bi Bi O O O Bi Bi Bi O Si O O O O O Bi Bi Bi O O O Bi Bi O O O O Bi Bi O O O O Bi Bi O O O Bi Bi Bi O Si O O O O O Bi Bi Bi O O O Bi Bi O O O O Bi Pt Pt Pt Pt Pt Pt Pt Pt Pt Pt Pt Pt Pt Pt Pt Pt Pt Pt Pt Pt Pt Pt Pt Pt Pt Pt Pt Pt Pt Pt Pt Pt Pt Pt Pt Pt Pt Pt Pt Pt Pt Pt Pt Pt Pt Pt Pt Pt Pt Pt Pt Pt Pt Pt", "substrate_atoms": 99, "positions_from_the_learned_potential_A": [[3.47, 3.19, 7.07], [1.59, 1.89, 7.36], [2.06, 4.57, 7.67], [1.92, 7.92, 7.75], [-1.05, 3.58, 7.89], [2.67, 0.12, 8.22], [6.58, 5.4, 8.26], [4.86, 4.26, 8.41], [3.65, 1.93, 8.86], [5.26, 7.29, 9.13], [0.71, 3.27, 8.87], [2.71, 6.47, 8.99], [5.87, 1.79, 9.35], [0.63, 5.91, 9.51], [5.8, 8.16, 10.38], [2.39, 8.22, 10.45], [6.92, 5.02, 10.35], [1.66, 0.06, 10.28], [8.1, 1.47, 10.39], [5.29, 2.65, 11.22], [-0.1, 6.06, 11.44], [5.06, 4.82, 11.52], [2.81, 2.0, 11.75], [5.4, 7.44, 11.8], [0.61, 4.08, 12.02], [2.28, 6.17, 12.26], [2.86, 8.16, 12.56], [-0.75, 2.69, 12.77], [3.64, 0.46, 12.91], [6.44, 4.75, 13.1], [3.53, 3.5, 13.15], [1.15, 1.62, 13.21], [-1.99, 7.75, 13.91], [2.15, 4.82, 14.0], [4.05, 5.73, 14.71], [7.94, 0.39, 14.76], [-0.58, 3.54, 14.81], [2.13, 7.7, 15.0], [5.69, 4.3, 15.14], [3.83, 1.31, 15.35], [2.13, 0.14, 15.67], [6.55, 6.06, 15.86], [2.36, 3.33, 16.17], [3.83, 7.39, 16.17], [-0.04, 2.27, 16.38], [-0.04, 6.02, 16.49], [6.55, 1.7, 16.65], [2.91, 4.11, 17.52], [-0.53, 4.11, 17.52], [4.05, 0.87, 17.52], [4.56, 4.11, 17.52], [2.36, 5.67, 17.52], [-0.58, 6.74, 18.38], [5.69, 1.96, 18.54], [2.15, 0.71, 18.66], [5.69, 6.07, 18.86], [2.36, 3.33, 18.86], [3.53, 8.19, 19.17], [-0.58, 2.05, 19.36], [-0.04, 4.04, 19.68], [2.15, 6.8, 19.89], [6.55, 4.57, 20.03], [3.53, 0.64, 20.22], [-2.28, 7.62, 20.27], [4.05, 5.73, 20.33], [3.83, 3.64, 21.03], [7.97, 0.71, 21.13], [1.15, 1.62, 21.83], [2.13, 4.5, 21.88], [2.33, 7.65, 21.93], [-0.78, 3.58, 22.12], [2.78, 0.19, 22.27], [6.73, 5.42, 22.47], [5.03, 4.25, 22.79], [3.62, 1.95, 23.04], [5.33, 7.49, 23.15], [0.93, 3.29, 23.29], [2.81, 6.36, 23.52], [5.75, 1.94, 23.66], [0.69, 5.8, 23.76], [5.79, 8.13, 24.59], [5.23, 0.02, 24.64], [6.92, 4.99, 24.66], [-1.28, 8.04, 24.68], [-0.51, 1.47, 24.72], [5.38, 2.59, 25.6], [-0.24, 6.12, 25.67], [5.2, 4.79, 26.02], [2.82, 1.58, 26.13], [5.1, 7.25, 25.77], [0.74, 3.97, 26.19], [2.5, 6.1, 26.23], [3.14, 8.06, 26.72], [-0.66, 2.54, 27.03], [3.84, 0.17, 27.32], [6.84, 4.99, 27.36], [3.45, 3.26, 27.45], [1.05, 1.18, 27.36], [2.0, 4.78, 27.82], [5.17, 4.46, 39.01], [3.71, 5.83, 37.15], [5.17, 4.46, 35.24], [3.73, 5.86, 33.28], [5.18, 4.44, 31.44], [3.84, 5.82, 29.51], [5.17, 1.72, 39.01], [3.71, 3.09, 37.15], [5.17, 1.72, 35.24], [3.71, 3.11, 33.33], [5.13, 1.68, 31.4], [4.01, 3.01, 29.44], [2.26, 7.2, 39.01], [3.71, 0.35, 37.15], [2.26, 7.2, 35.24], [3.73, 0.36, 33.34], [2.22, 7.18, 31.34], [3.52, 0.33, 29.37], [-0.64, 4.46, 39.01], [6.62, 5.83, 37.15], [-0.65, 4.46, 35.24], [6.6, 5.85, 33.34], [-0.73, 4.47, 31.52], [6.49, 5.78, 29.21], [8.08, 1.72, 39.01], [6.62, 3.09, 37.15], [8.08, 1.72, 35.24], [6.61, 3.06, 33.36], [8.07, 1.66, 31.47], [6.67, 3.01, 29.56], [5.17, 7.2, 39.01], [6.62, 0.35, 37.15], [5.17, 7.2, 35.24], [6.62, 0.32, 33.3], [5.36, 7.18, 31.26], [6.65, 0.3, 29.49], [2.26, 4.46, 39.01], [0.81, 5.83, 37.15], [2.26, 4.46, 35.24], [0.82, 5.84, 33.32], [2.27, 4.47, 31.37], [0.44, 5.89, 29.61], [2.26, 1.72, 39.01], [0.81, 3.09, 37.15], [2.26, 1.72, 35.24], [0.84, 3.09, 33.32], [2.29, 1.75, 31.36], [0.65, 3.09, 29.62], [-0.64, 7.2, 39.01], [0.81, 0.35, 37.15], [-0.65, 7.2, 35.24], [0.8, 0.37, 33.34], [-0.68, 7.29, 31.45], [0.72, 0.34, 29.25]], "relaxed_positions_A": [[3.47, 3.19, 7.07], [1.59, 1.89, 7.36], [2.06, 4.57, 7.67], [1.92, 7.92, 7.75], [-1.05, 3.58, 7.89], [2.67, 0.12, 8.22], [6.58, 5.4, 8.26], [4.86, 4.26, 8.41], [3.65, 1.93, 8.86], [5.26, 7.29, 9.13], [0.71, 3.27, 8.87], [2.71, 6.47, 8.99], [5.87, 1.79, 9.35], [0.63, 5.91, 9.51], [5.8, 8.16, 10.38], [2.39, 8.22, 10.45], [6.92, 5.02, 10.35], [1.66, 0.06, 10.28], [8.1, 1.47, 10.39], [5.29, 2.65, 11.22], [-0.1, 6.06, 11.44], [5.06, 4.82, 11.52], [2.81, 2.0, 11.75], [5.4, 7.44, 11.8], [0.61, 4.08, 12.02], [2.28, 6.17, 12.26], [2.86, 8.16, 12.56], [-0.75, 2.69, 12.77], [3.64, 0.46, 12.91], [6.44, 4.75, 13.1], [3.53, 3.5, 13.15], [1.15, 1.62, 13.21], [-1.99, 7.75, 13.91], [2.15, 4.82, 14.0], [4.05, 5.73, 14.71], [7.94, 0.39, 14.76], [-0.58, 3.54, 14.81], [2.13, 7.7, 15.0], [5.69, 4.3, 15.14], [3.83, 1.31, 15.35], [2.13, 0.14, 15.67], [6.55, 6.06, 15.86], [2.36, 3.33, 16.17], [3.83, 7.39, 16.17], [-0.04, 2.27, 16.38], [-0.04, 6.02, 16.49], [6.55, 1.7, 16.65], [2.91, 4.11, 17.52], [-0.53, 4.11, 17.52], [4.05, 0.87, 17.52], [4.56, 4.11, 17.52], [2.36, 5.67, 17.52], [-0.58, 6.74, 18.38], [5.69, 1.96, 18.54], [2.15, 0.71, 18.66], [5.69, 6.07, 18.86], [2.36, 3.33, 18.86], [3.53, 8.19, 19.17], [-0.58, 2.05, 19.36], [-0.04, 4.04, 19.68], [2.15, 6.8, 19.89], [6.55, 4.57, 20.03], [3.53, 0.64, 20.22], [-2.28, 7.62, 20.27], [4.05, 5.73, 20.33], [3.83, 3.64, 21.03], [7.97, 0.71, 21.13], [1.15, 1.62, 21.83], [2.13, 4.5, 21.88], [2.33, 7.65, 21.93], [-0.78, 3.58, 22.12], [2.78, 0.19, 22.27], [6.73, 5.42, 22.47], [5.03, 4.25, 22.79], [3.62, 1.94, 23.04], [5.33, 7.47, 23.14], [0.92, 3.28, 23.28], [2.8, 6.36, 23.51], [5.75, 1.94, 23.64], [0.69, 5.82, 23.78], [5.78, 8.15, 24.57], [5.23, 0.02, 24.63], [6.93, 5.01, 24.65], [-1.29, 8.05, 24.69], [-0.52, 1.49, 24.65], [5.41, 2.61, 25.59], [-0.24, 6.13, 25.68], [5.18, 4.79, 25.95], [2.72, 1.6, 26.14], [5.06, 7.27, 25.75], [0.74, 3.99, 26.25], [2.47, 6.13, 26.24], [3.11, 8.11, 26.69], [-0.71, 2.63, 27.11], [3.81, 0.21, 27.28], [6.81, 4.97, 27.31], [3.44, 3.26, 27.44], [0.99, 1.18, 27.38], [2.04, 4.82, 27.86], [5.17, 4.44, 39.0], [3.72, 5.81, 37.14], [5.17, 4.44, 35.23], [3.72, 5.84, 33.29], [5.2, 4.43, 31.47], [3.85, 5.82, 29.55], [5.17, 1.7, 39.0], [3.72, 3.07, 37.14], [5.17, 1.7, 35.23], [3.71, 3.09, 33.34], [5.11, 1.66, 31.43], [4.02, 2.98, 29.43], [2.27, 7.18, 39.0], [3.72, 0.33, 37.14], [2.26, 7.18, 35.23], [3.73, 0.34, 33.35], [2.21, 7.17, 31.36], [3.56, 0.28, 29.36], [-0.64, 4.44, 39.0], [6.62, 5.81, 37.14], [-0.64, 4.44, 35.23], [6.6, 5.82, 33.37], [-0.74, 4.46, 31.55], [6.47, 5.72, 29.18], [8.08, 1.7, 39.0], [6.62, 3.07, 37.14], [8.08, 1.7, 35.23], [6.61, 3.02, 33.36], [8.12, 1.63, 31.48], [6.67, 2.99, 29.62], [5.17, 7.18, 39.0], [6.62, 0.33, 37.14], [5.17, 7.18, 35.23], [6.63, 0.29, 33.3], [5.38, 7.15, 31.3], [6.66, 0.28, 29.55], [2.27, 4.44, 39.0], [0.81, 5.81, 37.14], [2.26, 4.44, 35.23], [0.83, 5.81, 33.32], [2.29, 4.44, 31.36], [0.41, 5.85, 29.61], [2.27, 1.7, 39.0], [0.81, 3.07, 37.14], [2.26, 1.7, 35.23], [0.84, 3.07, 33.32], [2.3, 1.73, 31.35], [0.65, 3.11, 29.63], [-0.64, 7.18, 39.0], [0.81, 0.33, 37.14], [-0.64, 7.18, 35.23], [0.83, 0.34, 33.36], [-0.67, 7.27, 31.46], [0.74, 0.3, 29.26]], "largest_force_eV_per_A": 0.035}, "notes_on_the_results": {"warnings": ["Bi₁₂SiO₂₀'s bare levels, and so the dipole, are those of its partly filled plane, and may be far from a real surface's. So may the line-up, where the crystals hardly bond.", "The comparison with measurements had no search of the whole zone, and took every spin–orbit shift from r²SCAN, so it doesn't test how the edges of Bi₁₂SiO₂₀ are found here."]}, "run_times": ["structure search with the learned potential PET-MAD and D3 (153 atoms): 329 s on 16 vCPUs (Intel Xeon).", "r²SCAN+rVV10 potentials and edges of a bulk crystal in our DFT code (33 atoms): 11 s on 16 vCPUs (AMD EPYC).", "HSE06 band edges of a bulk crystal in our DFT code (33 atoms): 18 s on 60 vCPUs (AMD EPYC).", "r²SCAN+rVV10 relaxation of a slab in our DFT code, 3 runs (54 to 153 atoms): 24 to 707 s each on 16 vCPUs (AMD EPYC, Intel Xeon).", "r²SCAN+rVV10 single point of a slab in our DFT code, 3 runs (54 to 153 atoms): 53 to 404 s each on 16 vCPUs (AMD EPYC, Intel Xeon).", "HSE06 band edges of Bi₁₂SiO₂₀, at listed points and over the zone, in our DFT code (33 atoms): 38 s on 16 vCPUs (AMD EPYC).", "HSE06 band edges of Bi₁₂SiO₂₀ over the zone, without and with spin–orbit coupling, each started from r²SCAN, in our DFT code (33 atoms): 369 s on 16 vCPUs (Intel Xeon)."]}